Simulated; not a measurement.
{"subject": "Diffusion of Cu in place of Ru, with one Ru vacancy, along the Σ7 (321)[-111] symmetric tilt boundary of RuAl (CsCl type)", "series": ["Vacancies, alone or with a guest, diffusing along the Σ7 (321)[-111] symmetric tilt boundary of RuAl (CsCl type), in which the moving element changes", "Diffusion of Cu in place of Ru, with one Ru vacancy, along grain boundaries of RuAl (CsCl type), in which the boundary changes"], "method": "Plane-wave PAW r²SCAN, at a cutoff of 450 eV, with no spin–orbit coupling, zero-point energy, tunnelling or entropy. The periodic cell has 180 sites and one defect, 9.4 Å from its images. Its size is fixed, as are the atoms at its second boundary, 12.2 Å away. The perfect crystal's cell has 128 sites, and meshes that are about as dense. The perfect crystal's lowest form was also relaxed in r²SCAN in a cell of 432 sites. That changes its lowest energy by -0.15 eV in r²SCAN, and the segregation energies count from there. PBEsol and RPBE take r²SCAN's change. The perfect crystal's barriers are still the smaller cell's. A learned potential proposed the defect's forms and the hops between them, some of several atoms at once, within about 4.5 Å of the boundary. An optimiser of ours then relaxed on r²SCAN's forces the forms that might be lowest, and the forms and saddles of the lowest routes, aiming at 0.03 eV/Å, on 4 k-points and with a Gaussian smearing of 0.25 eV. Those runs had no spin. It passed by those of the host's hops that the potential, corrected by the case's DFT results, put about 0.3 eV or more under their route's top. Hops in which atoms pass from site to site in a ring round the cell, or that take an antisite about half its width from the rest of the defect, were left out. Each relaxed hop was traced from end to end, in steps that move no atom by more than about 1 Å, so a short one may have no points but its ends and its top. No frequencies were calculated. Each energy is a single point on 23 k-points, with a search for lower electronic states, extrapolated from a smearing of 0.15 eV. There the program solves a few k-points and interpolates to the rest, and the search's trials take a coarser mesh. The other methods are such single points on r²SCAN's deciding structures, on 23 k-points, scaled to their own volume of RuAl: PBEsol (360 eV, lengths × 0.9975) and RPBE (360 eV, lengths × 1.0131). Lengths, charges and moments are r²SCAN's. A route is a chain of hops that carries Cu on without end, at least partly along the named direction, and its migration barrier is its highest point over that defect's lowest form. A guest and its vacancy or extra atom travel together, within about half the cell's width, so routes on which they part are left out. Of the host's atoms only Ru was sent from site to site, so forms and routes with antisites weren't sought, though any that turned up count. They could raise or lower the barrier. Each migration barrier counts from the lowest state in its own cell, so where the boundary binds the mover it can have a higher one than the crystal and still carry more.", "known_errors": "In random cases without a gap, a second search, twice as hard and on another potential, changed the easiest direction's value by 0.03 eV on average (2% of the mean value), and by over 0.1 eV in 4 of 32, and the other direction's by 0.02 eV on average (1% of the mean value), and by over 0.1 eV in 3 of 32. In tests, mostly of metals' grain boundaries, a new search in a cell of about twice the area changed the easiest direction's value by 0.15 eV on average (8% of the mean value), and by over 0.1 eV in 7 of 12, and the other direction's by 0.13 eV on average (6% of the mean value), and by over 0.1 eV in 3 of 11. One ordered boundary or interface at 0 K isn't a real one, which is more disordered and has many routes. ", "lab_check": "Too few measurements could be compared to pass or fail our migration barriers in conducting compounds. The mean error of r²SCAN was 1.56 eV for 3 loosely measured activation energies of guests in films of TiN (205% of their size, with all of ours too high). Such measurements disagree widely, and a film may have open gaps between its grains.", "clean_boundary": {"method": "r²SCAN", "crystal": "CsCl type", "sigma": 7, "disorientation_deg": 38.21, "energy_J_m2": 1.542, "excess_volume_A": 0.24, "work_of_separation_J_m2": 3.82, "roomiest_hole_radius_A": 1.94, "roomiest_hole_radius_in_the_bulk_A": 1.67, "repeat_in_coincidence_cells": 1, "found_by": "A search of 764 trials on interatomic potentials, ranked by the learned PET-MAD, varied the grains' slide, the boundary's number of atoms and its repeat, at the crystal's composition. r²SCAN relaxed the lowest candidates, and this is the lowest of those that ended soundly, or the simplest that ties with it."}, "in_the_perfect_crystal": [{"defect": "Cu in place of Ru, with one Ru vacancy", "searched": {"PET-MAD": {"starts": 20, "forms": 6, "paths": 9}, "r²SCAN": {"forms": 6, "paths": 5}}, "forms": [{"form": "A", "Cu": {"neighbours_A": {"Al": [2.61, 2.61, 2.61, 2.61, 2.68, 2.68, 2.68, 2.68], "Ru": [2.89, 2.9, 2.9, 2.9, 2.9]}, "next_atom_beyond_those_A": 4.17, "Voronoi_volume_A3": 14.0, "from_the_nearest_Ru_site_A": 0.07, "Bader_charge_e": -0.76}, "emptiest_Ru_site_before_it_was_emptied": {"neighbours_A": {"Al": [2.58, 2.58, 2.58, 2.58, 2.58, 2.58, 2.58, 2.58], "Ru": [2.98, 2.98, 2.98, 2.98, 2.98, 2.98]}, "next_atom_beyond_those_A": 4.22, "Voronoi_volume_A3": 13.3}, "nearest_atom_to_that_site_now_A": 2.6, "Cu_to_that_A": 3.05, "over_the_lowest_form_eV": {"r²SCAN": 0.0}}, {"form": "B", "Cu": {"neighbours_A": {"Al": [2.64, 2.64, 2.64, 2.64, 2.64, 2.64, 2.64, 2.64], "Ru": [2.93, 2.93, 2.93, 2.93, 2.93, 2.93]}, "next_atom_beyond_those_A": 4.22, "Voronoi_volume_A3": 13.7, "from_the_nearest_Ru_site_A": 0.0, "Bader_charge_e": -0.67}, "emptiest_Ru_site_before_it_was_emptied": {"neighbours_A": {"Al": [2.58, 2.58, 2.58, 2.58, 2.58, 2.58, 2.58, 2.58], "Ru": [2.98, 2.98, 2.98, 2.98, 2.98, 2.98]}, "next_atom_beyond_those_A": 4.22, "Voronoi_volume_A3": 13.3}, "nearest_atom_to_that_site_now_A": 2.58, "Cu_to_that_A": 5.97, "over_the_lowest_form_eV": {"r²SCAN": 0.04}}, {"form": "C", "Cu": {"neighbours_A": {"Al": [2.64, 2.64, 2.64, 2.64, 2.64, 2.64, 2.64, 2.64], "Ru": [2.92, 2.93, 2.93, 2.93, 2.93, 2.93]}, "next_atom_beyond_those_A": 4.22, "Voronoi_volume_A3": 13.7, "from_the_nearest_Ru_site_A": 0.0, "Bader_charge_e": -0.71}, "emptiest_Ru_site_before_it_was_emptied": {"neighbours_A": {"Al": [2.58, 2.58, 2.58, 2.58, 2.58, 2.58, 2.58, 2.58], "Ru": [2.98, 2.98, 2.98, 2.98, 2.98, 2.98]}, "next_atom_beyond_those_A": 4.22, "Voronoi_volume_A3": 13.3}, "nearest_atom_to_that_site_now_A": 2.61, "Cu_to_that_A": 7.31, "over_the_lowest_form_eV": {"r²SCAN": 0.07}}, {"form": "D", "Cu": {"neighbours_A": {"Al": [2.63, 2.63, 2.64, 2.64, 2.64, 2.64, 2.64, 2.64], "Ru": [2.91, 2.91, 2.93, 2.94, 2.94, 2.94]}, "next_atom_beyond_those_A": 4.21, "Voronoi_volume_A3": 13.7, "from_the_nearest_Ru_site_A": 0.01, "Bader_charge_e": -0.7}, "emptiest_Ru_site_before_it_was_emptied": {"neighbours_A": {"Al": [2.58, 2.58, 2.58, 2.58, 2.58, 2.58, 2.58, 2.58], "Ru": [2.98, 2.98, 2.98, 2.98, 2.98, 2.98]}, "next_atom_beyond_those_A": 4.22, "Voronoi_volume_A3": 13.3}, "nearest_atom_to_that_site_now_A": 2.58, "Cu_to_that_A": 4.21, "over_the_lowest_form_eV": {"r²SCAN": 0.08}}], "main_hops": [{"hop": 1, "between_forms": ["A", "A"], "atoms_that_move_A": [["Cu", 3.12]], "Cu_at_the_top": {"neighbours_A": {"Al": [2.37, 2.37, 2.37, 2.37]}, "next_atom_beyond_those_A": 3.28, "Voronoi_volume_A3": 17.9, "Bader_charge_e": -0.85}, "top_over_its_two_ends_eV": {"r²SCAN": [1.79, 1.79]}, "top_over_the_lowest_form_eV": {"r²SCAN": 1.79}}, {"hop": 2, "between_forms": ["one that isn't listed", "D"], "atoms_that_move_A": [["Ru", 2.99]], "Ru_at_the_top": {"neighbours_A": {"Al": [2.38, 2.38, 2.38, 2.38]}, "next_atom_beyond_those_A": 3.29, "Voronoi_volume_A3": 17.6, "Bader_charge_e": -1.58}, "top_over_the_lowest_form_eV": {"r²SCAN": 2.25}}, {"hop": 3, "between_forms": ["A", "D"], "atoms_that_move_A": [["Ru", 2.94]], "Ru_at_the_top": {"neighbours_A": {"Al": [2.37, 2.37, 2.39, 2.39]}, "next_atom_beyond_those_A": 3.24, "Voronoi_volume_A3": 17.7, "Bader_charge_e": -1.61}, "top_over_its_two_ends_eV": {"r²SCAN": [2.27, 2.19]}, "top_over_the_lowest_form_eV": {"r²SCAN": 2.27}}], "lowest_route_in_any_direction": {"hops_in_a_repeat": 7, "repeat_A": 2.98, "highest_hop": 3, "migration_barrier_eV": {"r²SCAN": 2.27, "PBEsol": 2.35, "RPBE": 2.11}}}], "at_the_boundary": [{"defect": "Cu in place of Ru, with one Ru vacancy", "searched": {"PET-MAD": {"starts": 268, "forms": 241, "paths": 574}, "r²SCAN": {"forms": 27, "paths": 8, "further_tops_looked_at": 7}}, "forms": [{"form": "A", "Cu": {"height_A": 0.08, "neighbours_A": {"Al": [2.43, 2.43, 2.5, 2.52, 2.53, 2.55, 2.68], "Ru": [2.71, 2.75, 2.79, 2.84, 2.94]}, "next_atom_beyond_those_A": 3.85, "Voronoi_volume_A3": 12.6, "from_the_nearest_Ru_site_A": 0.15, "Bader_charge_e": -1.22}, "emptiest_Ru_site_before_it_was_emptied": {"height_A": 0.02, "neighbours_A": {"Al": [2.48, 2.53, 2.55, 2.55, 2.55, 2.58, 2.62], "Ru": [2.59, 2.78, 2.9, 2.95, 2.97]}, "next_atom_beyond_those_A": 3.74, "Voronoi_volume_A3": 13.1}, "nearest_atom_to_that_site_now_A": 2.28, "Cu_to_that_A": 5.07, "over_the_lowest_form_eV": {"r²SCAN": 0.0}}, {"form": "B", "Cu": {"height_A": 0.08, "neighbours_A": {"Al": [2.43, 2.43, 2.51, 2.53, 2.54, 2.54, 2.67], "Ru": [2.72, 2.75, 2.8, 2.82, 2.98]}, "next_atom_beyond_those_A": 3.86, "Voronoi_volume_A3": 12.6, "from_the_nearest_Ru_site_A": 0.15, "Bader_charge_e": -1.21}, "emptiest_Ru_site_before_it_was_emptied": {"height_A": 0.02, "neighbours_A": {"Al": [2.48, 2.53, 2.55, 2.55, 2.55, 2.58, 2.62], "Ru": [2.59, 2.78, 2.9, 2.95, 2.97]}, "next_atom_beyond_those_A": 3.74, "Voronoi_volume_A3": 13.1}, "nearest_atom_to_that_site_now_A": 2.28, "Cu_to_that_A": 5.27, "over_the_lowest_form_eV": {"r²SCAN": 0.04}}, {"form": "C", "Cu": {"height_A": 1.24, "neighbours_A": {"Al": [2.53, 2.58, 2.58, 2.63, 2.67, 2.68, 2.71], "Ru": [2.66, 2.77, 2.83, 2.87, 2.92, 3.15]}, "next_atom_beyond_those_A": 3.77, "Voronoi_volume_A3": 13.8, "from_the_nearest_Ru_site_A": 0.08, "Bader_charge_e": -0.65}, "emptiest_Ru_site_before_it_was_emptied": {"height_A": 2.07, "neighbours_A": {"Al": [2.44, 2.55, 2.58, 2.62, 2.62, 2.62, 2.62, 3.24], "Ru": [2.59, 2.78, 2.89, 3.03, 3.15]}, "next_atom_beyond_those_A": 3.6, "Voronoi_volume_A3": 13.6}, "nearest_atom_to_that_site_now_A": 2.21, "Cu_to_that_A": 4.17, "over_the_lowest_form_eV": {"r²SCAN": 0.98}}, {"form": "D", "Cu": {"height_A": 2.22, "neighbours_A": {"Al": [2.49, 2.52, 2.55, 2.56, 2.61, 2.68, 2.71], "Ru": [2.6, 2.74, 2.8, 2.83, 3.04]}, "next_atom_beyond_those_A": 3.38, "Voronoi_volume_A3": 13.5, "from_the_nearest_Ru_site_A": 0.16, "Bader_charge_e": -0.76}, "emptiest_Ru_site_before_it_was_emptied": {"height_A": 1.2, "neighbours_A": {"Al": [2.5, 2.55, 2.56, 2.61, 2.64, 2.64, 2.65], "Ru": [2.62, 2.9, 2.97, 2.99, 3.01, 3.15]}, "next_atom_beyond_those_A": 3.68, "Voronoi_volume_A3": 13.8}, "nearest_atom_to_that_site_now_A": 2.28, "Cu_to_that_A": 4.28, "over_the_lowest_form_eV": {"r²SCAN": 1.23}}], "main_hops": [{"hop": 1, "between_forms": ["C", "D"], "atoms_that_move_A": [["Cu", 4.27]], "Cu_at_the_top": {"height_A": 1.08, "neighbours_A": {"Al": [2.21, 2.28, 2.76], "Ru": [2.42, 2.53]}, "next_atom_beyond_those_A": 2.89, "Voronoi_volume_A3": 16.3, "Bader_charge_e": -0.79}, "top_over_its_two_ends_eV": {"r²SCAN": [2.0, 1.75]}, "top_over_the_lowest_form_eV": {"r²SCAN": 2.98}}], "lowest_route_along_[-111]": {"hops_in_a_repeat": 10, "repeat_A": {"[-111]": 1.72, "[1-45]": 6.44}, "highest_hop": 1, "migration_barrier_eV": {"r²SCAN": 2.98, "PBEsol": 2.99, "RPBE": 2.6}}, "lowest_route_along_[1-45]": {"hops_in_a_repeat": 10, "repeat_A": {"[-111]": 1.72, "[1-45]": 6.44}, "highest_hop": 1, "migration_barrier_eV": {"r²SCAN": 2.98, "PBEsol": 2.99, "RPBE": 2.6}}}], "result": {"in the perfect crystal": {"migration_barrier_eV": {"r²SCAN": 2.27, "PBEsol": 2.35, "RPBE": 2.11}}, "along [-111]": {"migration_barrier_eV": {"r²SCAN": 2.98, "PBEsol": 2.99, "RPBE": 2.6}}, "along [1-45]": {"migration_barrier_eV": {"r²SCAN": 2.98, "PBEsol": 2.99, "RPBE": 2.6}}, "segregation_energy_eV_negative_if_bound": {"r²SCAN": -1.42, "PBEsol": -1.47, "RPBE": -1.21}, "easiest_top_over_the_lowest_state_in_the_perfect_crystal_eV": {"r²SCAN": 1.56, "PBEsol": 1.51, "RPBE": 1.39}, "easiest_direction_less_the_perfect_crystal_eV": {"r²SCAN": 0.71, "PBEsol": 0.64, "RPBE": 0.49}, "agreement": "The methods agree on the sign. In r²SCAN, PBEsol and RPBE the migration barrier is higher along the boundary. They span 0.22 eV, or 31% of the largest.", "with_the_segregation_energy_counted": {"about": "That difference plus the segregation energy is the change in the activation energy of the flux that this defect carries, while it's dilute and in equilibrium with the perfect crystal. A strongly bound one soon fills its sites, and then gains less. Another defect may carry more.", "easiest_direction_less_the_perfect_crystal_eV": {"r²SCAN": -0.72, "PBEsol": -0.83, "RPBE": -0.72}, "agreement": "The methods agree on the sign. In r²SCAN, PBEsol and RPBE that flux has a lower activation energy along the boundary. They span 0.11 eV, or 13% of the largest."}, "log10_rates": {"about": "The common logarithm of (kT/h) exp(−E/kT), per second, with that migration barrier as E. The prefactor is assumed, and entropies and correlation are left out, so it may be off by a few powers of ten. It's for a defect that is already there.", "at_100_C": {"easiest direction": {"r²SCAN": -27.4, "PBEsol": -27.5, "RPBE": -22.2, "spread": 5.3}, "perfect crystal": {"r²SCAN": -17.8, "PBEsol": -18.8, "RPBE": -15.6, "spread": 3.2}}, "at_400_C": {"easiest direction": {"r²SCAN": -9.2, "PBEsol": -9.2, "RPBE": -6.3, "spread": 2.9}, "perfect crystal": {"r²SCAN": -3.8, "PBEsol": -4.4, "RPBE": -2.7, "spread": 1.7}}}}, "structures": {"of": "Cu in place of Ru, with one Ru vacancy, at the boundary, relaxed in r²SCAN", "cell_A": [[8.6113, -6.4441, 0.0], [6.889, 6.4441, 0.0], [0.0, 0.0, 24.3946]], "boundary_at_z_A": 12.2, "symbols": "Al Al Al Al Al Al Al Al Al Al Al Al Ru Ru Ru Ru Ru Ru Ru Ru Ru Ru Ru Ru Al Al Al Al Al Al Al Al Al Al Al Al Al Al Al Al Al Al Al Al Al Al Al Al Al Al Al Al Al Al Al Al Al Al Al Al Al Al Al Al Al Al Al Al Al Al Al Al Al Al Al Al Al Al Al Al Al Al Al Al Al Al Al Al Al Al Al Al Al Al Al Al Al Al Al Al Al Al Ru Ru Ru Ru Ru Ru Ru Ru Ru Ru Ru Ru Ru Ru Ru Ru Ru Ru Ru Ru Ru Ru Ru Ru Ru Ru Ru Ru Ru Ru Ru Ru Ru Ru Ru Ru Ru Ru Ru Ru Ru Ru Ru Ru Ru Ru Ru Ru Ru Ru Ru Ru Ru Ru Ru Ru Ru Ru Ru Ru Ru Ru Ru Ru Ru Ru Ru Ru Ru Ru Ru Ru Ru Ru Ru Ru Cu", "lowest_form_A": [[2.59, 5.36, 1.29], [2.49, 5.55, 22.92], [6.0, 3.39, 24.08], [4.2, 0.96, 24.32], [7.76, 5.36, 1.29], [7.66, 5.55, 22.92], [11.16, 3.39, 24.08], [9.37, 0.96, 24.32], [12.93, 5.36, 1.29], [12.82, 5.55, 22.92], [16.33, 3.39, 24.08], [14.54, 0.96, 24.32], [5.15, 5.4, 1.2], [5.05, 5.54, 22.98], [3.42, 3.36, 24.21], [1.65, 1.0, 24.38], [10.31, 5.4, 1.2], [10.21, 5.54, 22.98], [8.59, 3.36, 24.21], [6.82, 1.0, 24.38], [15.48, 5.4, 1.2], [15.38, 5.54, 22.98], [13.75, 3.36, 24.21], [11.98, 1.0, 24.38], [2.76, 1.32, 2.19], [4.23, 3.61, 2.78], [6.04, 5.92, 3.65], [0.93, 1.79, 4.5], [2.56, 4.08, 5.19], [4.32, 6.39, 6.02], [4.37, 2.26, 6.9], [6.02, 4.55, 7.59], [0.86, 0.41, 8.42], [2.71, 2.74, 9.26], [4.24, 5.01, 9.93], [4.34, 0.95, 10.74], [0.82, 3.28, 12.1], [2.59, 5.53, 12.12], [4.32, 1.03, 13.49], [4.2, 5.1, 14.32], [2.67, 2.81, 14.96], [0.82, 0.5, 15.81], [5.97, 4.66, 16.65], [4.32, 2.37, 17.34], [2.56, 0.06, 18.2], [2.52, 4.2, 19.02], [0.86, 1.92, 19.75], [5.99, 6.07, 20.58], [4.18, 3.74, 21.44], [2.62, 1.48, 22.09], [7.92, 1.32, 2.19], [9.4, 3.61, 2.78], [11.21, 5.92, 3.65], [6.09, 1.79, 4.5], [7.73, 4.08, 5.18], [9.49, 6.39, 6.03], [9.53, 2.26, 6.89], [11.19, 4.55, 7.58], [6.04, 0.41, 8.43], [7.87, 2.75, 9.25], [9.39, 5.0, 9.91], [9.52, 0.91, 10.72], [6.02, 3.18, 12.08], [7.82, 5.51, 12.12], [9.48, 0.98, 13.5], [9.34, 5.09, 14.35], [7.84, 2.81, 14.97], [6.01, 0.52, 15.8], [11.14, 4.65, 16.65], [9.48, 2.37, 17.34], [7.72, 0.06, 18.19], [7.68, 4.2, 19.04], [6.02, 1.91, 19.75], [11.16, 6.07, 20.58], [9.35, 3.74, 21.44], [7.79, 1.48, 22.09], [13.09, 1.32, 2.19], [14.56, 3.61, 2.78], [16.38, 5.92, 3.65], [11.26, 1.79, 4.5], [12.9, 4.08, 5.2], [14.66, 6.38, 6.04], [14.7, 2.28, 6.9], [16.35, 4.55, 7.58], [11.2, 0.41, 8.41], [13.04, 2.75, 9.29], [14.61, 5.02, 10.04], [14.69, 0.94, 10.71], [11.2, 3.08, 12.02], [12.99, 5.51, 12.12], [14.66, 1.0, 13.51], [14.58, 5.11, 14.2], [13.0, 2.82, 14.93], [11.16, 0.51, 15.81], [16.3, 4.65, 16.65], [14.65, 2.38, 17.33], [12.88, 0.06, 18.2], [12.86, 4.21, 19.01], [11.19, 1.92, 19.75], [16.32, 6.07, 20.58], [14.52, 3.74, 21.44], [12.96, 1.48, 22.09], [5.31, 1.33, 2.08], [1.64, 3.58, 2.72], [3.45, 5.92, 3.63], [3.5, 1.8, 4.48], [5.16, 4.08, 5.2], [1.74, 6.39, 6.03], [1.77, 2.26, 6.87], [3.45, 4.55, 7.6], [3.46, 0.41, 8.43], [5.26, 2.76, 9.35], [1.68, 4.98, 10.0], [1.77, 1.01, 10.83], [3.43, 3.15, 12.1], [1.74, 1.04, 13.39], [1.65, 5.05, 14.23], [5.23, 2.85, 14.88], [3.43, 0.51, 15.8], [3.4, 4.65, 16.63], [1.71, 2.36, 17.36], [5.14, 0.07, 18.19], [5.11, 4.2, 19.03], [3.43, 1.92, 19.76], [3.4, 6.06, 20.58], [1.61, 3.75, 21.46], [5.19, 1.5, 22.17], [10.48, 1.33, 2.08], [6.81, 3.58, 2.72], [8.62, 5.92, 3.63], [8.67, 1.8, 4.48], [10.33, 4.08, 5.2], [6.91, 6.39, 6.03], [6.93, 2.26, 6.87], [8.61, 4.55, 7.59], [8.62, 0.4, 8.44], [10.43, 2.75, 9.31], [6.82, 4.99, 10.02], [6.96, 0.99, 10.82], [8.61, 3.06, 12.07], [10.36, 5.5, 12.15], [6.93, 1.04, 13.39], [6.78, 5.05, 14.23], [10.4, 2.84, 14.89], [8.59, 0.5, 15.79], [8.56, 4.64, 16.64], [6.88, 2.36, 17.37], [10.3, 0.06, 18.19], [10.28, 4.2, 19.03], [8.6, 1.92, 19.76], [8.57, 6.06, 20.59], [6.78, 3.75, 21.46], [10.36, 1.5, 22.17], [15.64, 1.33, 2.08], [11.98, 3.58, 2.73], [13.78, 5.92, 3.63], [13.84, 1.8, 4.48], [15.49, 4.08, 5.2], [12.08, 6.39, 6.04], [12.11, 2.26, 6.87], [13.79, 4.55, 7.64], [13.8, 0.42, 8.41], [15.61, 2.78, 9.36], [12.02, 4.98, 9.99], [12.12, 0.94, 10.8], [13.76, 3.08, 12.09], [12.08, 1.0, 13.41], [11.98, 5.08, 14.25], [15.57, 2.86, 14.85], [13.76, 0.52, 15.81], [13.74, 4.65, 16.59], [12.06, 2.37, 17.36], [15.47, 0.07, 18.2], [15.45, 4.2, 19.03], [13.77, 1.93, 19.75], [13.73, 6.05, 20.58], [11.95, 3.75, 21.46], [15.52, 1.5, 22.17], [5.14, 5.55, 12.12]], "top_of_the_easiest_route_A": [[2.59, 5.36, 1.29], [2.49, 5.55, 22.92], [6.0, 3.39, 24.08], [4.2, 0.96, 24.32], [7.76, 5.36, 1.29], [7.66, 5.55, 22.92], [11.16, 3.39, 24.08], [9.37, 0.96, 24.32], [12.93, 5.36, 1.29], [12.82, 5.55, 22.92], [16.33, 3.39, 24.08], [14.54, 0.96, 24.32], [5.15, 5.4, 1.2], [5.05, 5.54, 22.98], [3.42, 3.36, 24.21], [1.65, 1.0, 24.38], [10.31, 5.4, 1.2], [10.21, 5.54, 22.98], [8.59, 3.36, 24.21], [6.82, 1.0, 24.38], [15.48, 5.4, 1.2], [15.38, 5.54, 22.98], [13.75, 3.36, 24.21], [11.98, 1.0, 24.38], [2.77, 1.3, 2.18], [4.25, 3.59, 2.75], [6.07, 5.89, 3.63], [0.95, 1.76, 4.46], [2.6, 4.05, 5.13], [4.37, 6.37, 5.98], [4.41, 2.21, 6.84], [6.09, 4.52, 7.57], [0.96, 0.35, 8.42], [2.73, 2.71, 9.18], [4.35, 4.97, 9.81], [4.5, 0.88, 10.72], [0.85, 3.17, 11.23], [2.55, 5.47, 12.22], [3.85, 1.21, 13.39], [4.1, 5.16, 14.44], [2.64, 2.83, 15.32], [0.81, 0.56, 15.84], [5.94, 4.68, 16.68], [4.3, 2.39, 17.4], [2.52, 0.07, 18.23], [2.48, 4.23, 19.1], [0.82, 1.92, 19.81], [5.98, 6.09, 20.6], [4.17, 3.74, 21.45], [2.62, 1.49, 22.11], [7.94, 1.31, 2.18], [9.42, 3.59, 2.76], [11.24, 5.89, 3.63], [6.12, 1.76, 4.48], [7.77, 4.05, 5.16], [9.54, 6.35, 6.01], [9.57, 2.23, 6.85], [11.24, 4.51, 7.57], [6.1, 0.36, 8.4], [7.9, 2.7, 9.26], [9.47, 4.95, 9.91], [9.6, 0.86, 10.74], [6.18, 3.07, 11.78], [7.84, 5.57, 12.17], [9.4, 1.06, 13.44], [9.24, 5.1, 14.37], [7.77, 2.84, 14.94], [5.96, 0.56, 15.85], [11.09, 4.65, 16.68], [9.45, 2.39, 17.34], [7.7, 0.09, 18.21], [7.66, 4.22, 19.04], [6.0, 1.93, 19.76], [11.14, 6.08, 20.6], [9.33, 3.74, 21.45], [7.79, 1.49, 22.1], [13.1, 1.31, 2.16], [14.58, 3.59, 2.74], [16.41, 5.9, 3.62], [11.29, 1.77, 4.47], [12.94, 4.05, 5.16], [14.69, 6.35, 6.0], [14.71, 2.23, 6.75], [16.41, 4.54, 7.52], [11.28, 0.4, 8.35], [13.03, 2.68, 9.25], [14.69, 4.96, 9.92], [14.79, 0.88, 10.69], [11.28, 3.02, 11.82], [13.07, 5.42, 12.13], [14.67, 1.09, 13.53], [14.41, 5.14, 14.39], [12.91, 2.89, 14.96], [11.15, 0.58, 15.84], [16.27, 4.69, 16.71], [14.6, 2.4, 17.42], [12.88, 0.12, 18.24], [12.82, 4.22, 19.06], [11.16, 1.93, 19.76], [16.32, 6.1, 20.59], [14.5, 3.74, 21.47], [12.95, 1.49, 22.11], [5.32, 1.31, 2.07], [1.67, 3.56, 2.69], [3.48, 5.9, 3.61], [3.54, 1.77, 4.45], [5.2, 4.06, 5.17], [1.78, 6.37, 5.99], [1.81, 2.22, 6.81], [3.5, 4.51, 7.51], [3.53, 0.37, 8.4], [5.32, 2.68, 9.23], [1.81, 5.01, 9.89], [1.94, 0.93, 10.84], [3.62, 3.22, 11.7], [5.14, 5.42, 12.18], [5.14, 2.85, 14.85], [3.4, 0.51, 15.83], [3.37, 4.72, 16.73], [1.66, 2.38, 17.48], [5.11, 0.08, 18.23], [5.1, 4.22, 19.06], [3.41, 1.94, 19.79], [3.39, 6.07, 20.61], [1.6, 3.76, 21.49], [5.19, 1.5, 22.18], [10.48, 1.31, 2.07], [6.83, 3.56, 2.7], [8.65, 5.89, 3.62], [8.7, 1.78, 4.46], [10.36, 4.06, 5.17], [6.96, 6.35, 6.01], [6.98, 2.22, 6.84], [8.66, 4.5, 7.58], [8.69, 0.38, 8.38], [10.46, 2.68, 9.28], [6.93, 4.96, 10.0], [7.08, 0.87, 10.8], [8.69, 3.14, 12.03], [10.43, 5.41, 12.21], [6.79, 1.05, 13.41], [6.7, 5.1, 14.27], [10.37, 2.84, 14.86], [8.56, 0.54, 15.78], [8.52, 4.68, 16.64], [6.85, 2.39, 17.38], [10.28, 0.09, 18.19], [10.25, 4.22, 19.05], [8.57, 1.95, 19.77], [8.55, 6.06, 20.6], [6.76, 3.76, 21.47], [10.34, 1.51, 22.18], [15.65, 1.3, 2.07], [12.0, 3.56, 2.7], [13.81, 5.9, 3.62], [13.86, 1.78, 4.42], [15.53, 4.07, 5.15], [12.12, 6.36, 6.01], [12.14, 2.23, 6.82], [13.82, 4.51, 7.58], [13.87, 0.39, 8.36], [15.58, 2.66, 9.08], [12.09, 4.93, 9.98], [12.22, 0.85, 10.78], [13.87, 3.01, 12.01], [15.61, 5.38, 12.28], [12.08, 1.03, 13.4], [11.84, 5.21, 14.27], [15.48, 2.92, 15.02], [13.75, 0.56, 15.83], [13.68, 4.69, 16.67], [12.02, 2.4, 17.39], [15.45, 0.08, 18.23], [15.41, 4.23, 19.07], [13.74, 1.95, 19.8], [13.72, 6.07, 20.6], [11.93, 3.76, 21.48], [15.51, 1.5, 22.19], [1.66, 3.08, 13.28]]}, "run_times": ["search for forms and paths on the learned potential PET-MAD (179 atoms): 3,184 s on 16 vCPUs (Intel Xeon).", "r²SCAN relaxations of forms, paths and saddles in the DFT code, 10 runs (179 atoms): 20 to 131 s each on one H100.", "force constants on the learned potential PET-MAD, from which DFT's optimiser starts, 9 runs (179 atoms): 49 to 362 s each on 8 vCPUs (AMD EPYC, Intel Xeon).", "search for forms and paths on the learned potential PET-MAD, 10 runs (127 to 179 atoms): 3 to 331 s each on 8 vCPUs (AMD EPYC, Intel Xeon).", "r²SCAN single point, with a search for lower electronic states, in the DFT code, 15 runs (127 to 432 atoms): 33 to 190 s each on one H100.", "PBEsol stresses of the perfect crystal, for its lattice, in the DFT code (2 atoms): 5 s on 16 vCPUs (AMD EPYC).", "PBEsol single point, with a search for lower electronic states, in the DFT code, 7 runs (127 to 179 atoms): 19 to 29 s each on one H100.", "RPBE stresses of the perfect crystal, for its lattice, in the DFT code (2 atoms): 5 s on 16 vCPUs (AMD EPYC).", "RPBE single point, with a search for lower electronic states, in the DFT code, 7 runs (127 to 179 atoms): 19 to 25 s each on one H100.", "r²SCAN single point, with a search for lower electronic states, in the DFT code (180 atoms): 736 s on 16 vCPUs (AMD EPYC).", "PBEsol single point, with a search for lower electronic states, in the DFT code (180 atoms): 395 s on 16 vCPUs (Intel Xeon).", "RPBE single point, with a search for lower electronic states, in the DFT code (180 atoms): 368 s on 16 vCPUs (AMD EPYC).", "r²SCAN relaxations of forms, paths and saddles in the DFT code, 10 runs (127 atoms): 204 to 575 s each on 8 vCPUs (AMD EPYC, AMD EPYC 9755).", "r²SCAN single point, with a search for lower electronic states, in the DFT code (128 atoms): 28 s on one H200.", "PBEsol single point, with a search for lower electronic states, in the DFT code (128 atoms): 17 s on one H200.", "RPBE single point, with a search for lower electronic states, in the DFT code (128 atoms): 17 s on one H200.", "r²SCAN relaxation (127 atoms): 112 s on 8 vCPUs (AMD EPYC).", "r²SCAN relaxation (431 atoms): 20 s on one H100."]}